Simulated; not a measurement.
{"material": "P-3m1 PdTe₂(0001) on Cmc2₁ Cs₂S₃(110)", "family": "metals on semiconductors and insulators", "design": {"substrate": "Cs2S3", "film": "PdTe2", "fit": 1}, "method": "One abrupt interface between two stoichiometric slabs in vacuum, at 0 K, with the film strained to the substrate. Indices are on the axes of each space group's standard setting. Each crystal was relaxed beforehand in r²SCAN+rVV10 in VASP. The learned potential PET-MAD ranked its faces and endings, and with D3 chose the arrangement, and but for magnetic metals and some other magnets set the film's thinning and inner displacements and each slab's far face, which DFT holds as they are. r²SCAN+rVV10 in our DFT code (PAW, 480 eV, dipole correction) relaxed up to 6 Å on each side of the interface, and the same atoms of each slab alone, for up to three pairs of endings. The values are those of the pair with the highest work of separation less the cost of its two cuts, which is the potential's less what the bare slabs gain in DFT. Band edges are those of the unstrained bulk crystals in HSE06, plus any spin–orbit shift from r²SCAN in VASP, lined up by the atoms' potentials in each slab's middle, and followed to the interface along any field there.", "check_against_measurements": {"summary": "The barriers were compared with published measurements on 249 pairs, whatever face was measured and with a pair's two barriers related by its measured gap, and were 0.45 eV off for electrons and 0.53 for holes (root mean square), with the largest misses on wide gaps. Their differences between two substrates under one metal beat predicting none, though for electrons only narrowly without the gaps of over 5 eV, but those between two metals on one substrate didn't: they were 0.44 eV off against 0.38, though 70% of those measured at 0.2 eV or more had the right sign. The works were compared with those of 62 pairs, mostly from liquid drops on ceramics or glass and then raised by 28% (the median by which the solid metals' calculated surface energies exceed their liquids' measured surface tensions), and were 0.76 J/m² too high on average, most of all on nitrides, SiC and diamond, and their differences were worse than predicting none (1.04 against 0.54 J/m²). The dipole is unchecked. Where two metals' barriers were calculated to differ by 0.65 eV or more, the measured difference was typically a third of that, so a ranking of metals is the calculation's, and may not hold in real contacts. The 25 electron barriers that were calculated at 0.6 eV or less, with 1.5 eV or more for holes, were 0.5 eV too low on average. About a fifth of the library was added after this comparison: most of its magnets, ordered alloys and semimetals, every crystal of over 24 atoms, and those with Pr, Nd or a noble gas. Eleven electron barriers with those metals, seven of them Cr's, were then 0.77 eV off, or 0.43 without Cr on BN, which was 2.2 eV too low. Three more were stopped unfinished.", "properties": {"electron barrier": {"bar": "missed, with an error in a change of substrate of 0.63 eV, against a bar of 0.40 and 1.31 for predicting no change", "least_change_taken_as_resolved": "0.65 eV"}, "hole barrier": {"bar": "missed, with an error in a change of substrate of 0.80 eV, against a bar of 0.40 and 1.71 for predicting no change", "least_change_taken_as_resolved": "0.8 eV"}}, "failed": {"a barrier's change between two metals on one substrate": "an error of 0.44 eV, against a bar of 0.40 and 0.38 for predicting no change", "work of separation": "an error in a change of 1.04 J/m², against a bar of 0.45 and 0.54 for predicting no change"}}, "known_limit": "Against measurements of liquid metals on crystals with a gap, this method's works of separation did worse than predicting no change. They are those of ideal, clean faces, and can be many times the measured ones, above all on diamond, SiC and nitrides.", "warnings": ["Nothing tests how far the two crystals would react in time, or whether this interface could be grown. Other faces, endings or oxygen contents can give very different values."], "substrate": {"formula": "Cs2S3", "space_group": "Cmc2_1", "lattice_lengths_A": [7.67, 10.953, 7.985], "face": "(110)", "cells_in_the_ending": 1, "outer_planes_before_relaxing": "CsS, S at 1.4 Å, Cs at 2.1 Å, S at 2.4 Å", "on_the_relaxed_bare_face": "each element's outermost atom lies at a depth of 0.0 Å for Cs and 0.0 Å for S", "hse06_gap_eV": 2.42, "r2scan_rvv10_gap_without_spin_orbit_coupling_eV": 1.62, "spin_orbit_coupling_included": true, "bare_ionisation_energy_eV": 3.89, "bare_electron_affinity_eV": 1.48}, "film": {"formula": "PdTe2", "space_group": "P-3m1", "lattice_lengths_A": [4.056, 4.056, 5.169], "face": "(0001)", "cells_in_the_ending": 1, "outer_planes_before_relaxing": "Te, Pd at 1.4 Å, Te at 2.7 Å", "on_the_relaxed_bare_face": "each element's outermost atom lies at a depth of 0.0 Å for Te and 1.5 Å for Pd", "note": "The lattice lengths are the unstrained crystal's, and the bare levels the strained film's.", "bare_work_function_eV": 4.89}, "fit": "4 cells of PdTe₂(0001) on 1 of Cs₂S₃(110), with [1-100] along [1-10], in 53.4 Å² and 66 atoms; the film is strained by −1.6% and −4.8% in the plane and +4.5% along its normal", "values": {"electron_barrier_eV": 1.92, "hole_barrier_eV": 0.49, "work_of_separation_J_per_m2": 0.3, "shortest_distance_across_A": 3.34, "interface_dipole_eV": 1.49}, "standard_errors": {}, "definitions": {"electron_barrier_eV": "The substrate's conduction edge less the Fermi level.", "hole_barrier_eV": "The Fermi level less the substrate's valence edge.", "work_of_separation_J_per_m2": "The energy to part the interface into two relaxed slabs, with the film still strained.", "shortest_distance_across_A": "The shortest distance between an atom of the substrate and one of the film.", "interface_dipole_eV": "How far joining raises the film's levels against the substrate's, from where a common vacuum level puts them."}, "search": ["the learned potential PET-MAD, with D3's dispersion, relaxed 32 placings, and has a work of separation of 0.29 J/m² for this one", "Cs₂S₃ ends, before relaxing and in one cell of its face, in CsS, S at 1.4 Å, Cs at 2.1 Å, S at 2.4 Å", "PdTe₂ ends, before relaxing and in one cell of its face, in Te, Pd at 1.4 Å, Te at 2.7 Å"], "other_endings": [], "bonding": "shortest distance across 3.34 Å (Te–S, the film's atom first); contacts within 1.17 times their covalent radii and 0.7 Å of both atoms' shortest: Te–Cs 5.6 per nm² at 3.76–3.87 Å", "structure": {"cell_A": [[6.686, 0.0, 0.0], [0.0, 7.985, 0.0], [0.0, 0.0, 48.0]], "symbols": "Cs S S Cs S S Cs S S Cs Cs S S Cs S S Cs S S Cs Cs S S Cs S S Cs S S Cs Te Pd Te Te Pd Te Te Pd Te Te Pd Te Te Pd Te Te Pd Te Te Pd Te Te Pd Te Te Pd Te Te Pd Te Te Pd Te Te Pd Te", "substrate_atoms": 30, "positions_from_the_learned_potential_A": [[0.33, 7.78, 6.95], [3.65, 6.79, 6.99], [2.5, 5.6, 8.24], [3.46, 1.89, 8.81], [0.12, 2.61, 9.2], [1.97, 6.73, 9.91], [5.32, 5.74, 10.07], [6.19, 1.47, 10.83], [4.85, 2.65, 11.93], [1.51, 3.95, 12.23], [2.72, 7.94, 13.08], [6.06, 6.64, 13.37], [4.73, 5.49, 14.49], [5.69, 1.72, 15.15], [2.37, 2.65, 15.47], [4.14, 6.64, 16.12], [0.82, 5.72, 16.43], [1.78, 1.49, 17.1], [0.45, 2.65, 18.21], [3.79, 3.95, 18.51], [5.01, 7.94, 19.36], [1.71, 6.62, 19.76], [0.33, 5.46, 20.8], [1.17, 1.72, 21.49], [4.5, 2.74, 21.56], [6.25, 6.64, 22.32], [2.9, 6.01, 23.23], [4.08, 1.5, 23.16], [2.88, 2.55, 24.48], [6.2, 3.78, 24.38], [3.66, 7.68, 41.05], [2.57, 5.68, 39.59], [4.83, 5.68, 38.17], [3.77, 7.69, 35.65], [2.67, 5.69, 34.2], [4.93, 5.69, 32.75], [3.86, 7.7, 30.27], [2.77, 5.7, 28.84], [5.01, 5.74, 27.37], [3.66, 3.69, 41.05], [2.57, 1.69, 39.59], [4.83, 1.69, 38.17], [3.77, 3.7, 35.65], [2.67, 1.7, 34.2], [4.93, 1.7, 32.75], [3.86, 3.69, 30.27], [2.78, 1.69, 28.82], [5.04, 1.67, 27.37], [0.31, 1.69, 41.05], [5.92, 7.68, 39.59], [1.49, 7.68, 38.17], [0.42, 1.7, 35.65], [6.02, 7.69, 34.2], [1.58, 7.69, 32.75], [0.51, 1.71, 30.23], [6.13, 7.69, 28.83], [1.7, 7.68, 27.34], [0.31, 5.68, 41.05], [5.92, 3.69, 39.59], [1.49, 3.69, 38.17], [0.42, 5.69, 35.65], [6.02, 3.7, 34.2], [1.58, 3.7, 32.75], [0.51, 5.68, 30.26], [6.1, 3.7, 28.81], [1.71, 3.71, 27.41]], "relaxed_positions_A": [[0.33, 7.78, 6.95], [3.65, 6.79, 6.99], [2.5, 5.6, 8.24], [3.46, 1.89, 8.81], [0.12, 2.61, 9.2], [1.97, 6.73, 9.91], [5.32, 5.74, 10.07], [6.19, 1.47, 10.83], [4.85, 2.65, 11.93], [1.51, 3.95, 12.23], [2.72, 7.94, 13.08], [6.06, 6.64, 13.37], [4.73, 5.49, 14.49], [5.69, 1.72, 15.15], [2.37, 2.65, 15.47], [4.14, 6.64, 16.12], [0.82, 5.72, 16.43], [1.78, 1.49, 17.1], [0.45, 2.65, 18.21], [3.79, 3.95, 18.51], [5.01, 7.94, 19.36], [1.75, 6.6, 19.8], [0.32, 5.46, 20.82], [1.17, 1.71, 21.47], [4.49, 2.73, 21.57], [6.24, 6.66, 22.34], [2.91, 6.0, 23.2], [4.09, 1.49, 23.18], [2.9, 2.53, 24.52], [6.21, 3.78, 24.34], [3.68, 7.69, 40.99], [2.59, 5.69, 39.54], [4.85, 5.69, 38.12], [3.78, 7.7, 35.59], [2.69, 5.7, 34.15], [4.95, 5.7, 32.7], [3.85, 7.71, 30.27], [2.76, 5.72, 28.85], [5.02, 5.74, 27.37], [3.68, 3.7, 40.99], [2.59, 1.7, 39.54], [4.85, 1.7, 38.12], [3.78, 3.71, 35.59], [2.69, 1.71, 34.15], [4.95, 1.71, 32.7], [3.85, 3.7, 30.26], [2.78, 1.7, 28.8], [5.05, 1.66, 27.36], [0.33, 1.7, 40.99], [5.94, 7.69, 39.54], [1.51, 7.69, 38.12], [0.44, 1.71, 35.59], [6.04, 7.7, 34.15], [1.6, 7.7, 32.7], [0.51, 1.71, 30.23], [6.12, 7.69, 28.84], [1.68, 7.68, 27.34], [0.33, 5.69, 40.99], [5.94, 3.7, 39.54], [1.51, 3.7, 38.12], [0.44, 5.7, 35.59], [6.04, 3.7, 34.15], [1.6, 3.7, 32.7], [0.51, 5.68, 30.27], [6.11, 3.7, 28.81], [1.71, 3.72, 27.4]], "largest_force_eV_per_A": 0.031}, "run_times": ["structure search with the learned potential PET-MAD and D3 (66 atoms): 103 s on 16 vCPUs (AMD EPYC).", "r²SCAN+rVV10 potentials and edges of a bulk crystal in our DFT code (10 atoms): 7 s on 16 vCPUs (AMD EPYC).", "HSE06 band edges of a bulk crystal in our DFT code (10 atoms): 14 s on 16 vCPUs (AMD EPYC).", "r²SCAN+rVV10 relaxation of a slab in our DFT code, 3 runs (30 to 66 atoms): 43 to 364 s each on 16 vCPUs (Intel Xeon).", "r²SCAN+rVV10 single point of a slab in our DFT code, 3 runs (30 to 66 atoms): 42 to 228 s each on 16 vCPUs (Intel Xeon)."]}